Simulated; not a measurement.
{"material": "perovskite SrTiO₃ with 2 Zr for Ti in 8 formula units, with its cations in a quasi-random order, stress-free", "wanted": "its energy against competing phases", "series": ["perovskite SrTiO₃ with n times 1 Zr for Ti, with its cations in a quasi-random order, stress-free: the share changes", "perovskite SrTiO₃ with 2 M for Ti in 8 formula units, with its cations in a quasi-random order, stress-free: M changes", "perovskite ATiO₃ with 2 Zr for Ti in 8 formula units, with its cations in a quasi-random order, stress-free: A changes"], "method": "Plane-wave PAW DFT in VASP 6.6.1 (a patched build, r10 and r13), at 0 K and without spin, in a neutral periodic cell, Sr₈Ti₆Zr₂O₂₄. It has a cutoff of 600 eV, mostly the GW potentials, a correction for Pulay stress, and 8 k-points, moved a quarter of a step off Γ. Its cations' order is the one in that cell whose pair correlations are nearest to a random alloy's. The learned potential PET-MAD searched for distortions from 34 shaken starts, and PBEsol relaxed its lowest 3 minima and went on from the lowest. As the cell repeats, its added Zr atoms form endless rows of sites under 4 Å apart. Each functional relaxed the atoms and the lattice itself, and went on downhill wherever a vibration at Γ was unstable, alone or with a strain, whose stiffness was taken from the learned potential. So only distortions with this cell's period were tried. Each other phase has its own search and relaxations, in a cell and on a k-mesh of its own. HSE06's energies are for the r²SCAN+rVV10 structures, as PBEsol's on a fine k-mesh plus the hybrid's change from it on a coarse one.", "definitions": "A formula unit is that of the undoped host, SrTiO₃, with its share of any added or missing atoms. Energies have no zero-point or thermal part, and no surfaces. A cell's framework is the bonds of the cations on Ti's sites, up to 1.3 times each one's mean length. The cell counts as its phase while it keeps most of the ideal framework's bonds, gains few others, and keeps roughly its shape, so it may be tilted, distorted, or rebuilt around a dopant. Coordinations are Hoppe's effective ones. Other compounds of these elements, which weren't tried, may lie lower.", "known_errors": ["These energies have no check against measurements for such oxides.", "In four cases, finer k-meshes moved these energies by up to 1.5 meV per formula unit (6% of that difference), and HSE06's by up to 4 meV (1% of that one).", "A doped cell is one arrangement, and not an average over them. So the arrangement, and the cell's shape, can decide the sign of a change, and of a trend with the share.", "The learned potential slightly favours polar forms. Of the first 135 cells that were searched again from another seed, two ended lower, by 1 and 4 meV per formula unit. "], "a_formula_unit_could_split_into": {"perovskite SrTiO₃": 0.75, "perovskite SrZrO₃": 0.25}, "its energy over the compounds into which it could split, in meV per formula unit": {"r²SCAN+rVV10": 68.3, "PBEsol": 60.3, "LDA": 70.1, "HSE06": 65.0, "methods_agree_on_the_sign": "yes"}, "each_phase_in_r²SCAN+rVV10": {"perovskite": {"space_group": "Cc", "a_b_c_A": [3.95, 3.95, 3.965], "volume_per_formula_unit_A3": 61.88, "mean_bond_A_and_coordination": {"Sr": [2.717, 10.2], "Zr": [2.065, 6.0], "Ti": [1.949, 5.6]}, "framework's_bonds": {"ideal": 48, "lost": 0, "new": 0}, "largest_shift_from_an_ideal_site_A": 0.48, "HSE06_gap_eV": 3.8}, "perovskite SrTiO₃": {"space_group": "Cc", "a_b_c_A": [3.899, 3.899, 3.894], "volume_per_formula_unit_A3": 59.2, "mean_bond_A_and_coordination": {"Sr": [2.743, 11.7], "Ti": [1.949, 5.9]}, "framework's_bonds": {"ideal": 24, "lost": 0, "new": 0}, "largest_shift_from_an_ideal_site_A": 0.13, "HSE06_gap_eV": 3.49}, "perovskite SrZrO₃": {"space_group": "Pnma", "a_b_c_A": [4.103, 4.103, 4.095], "volume_per_formula_unit_A3": 68.93, "mean_bond_A_and_coordination": {"Sr": [2.671, 7.8], "Zr": [2.097, 6.0]}, "framework's_bonds": {"ideal": 24, "lost": 0, "new": 0}, "largest_shift_from_an_ideal_site_A": 0.45, "HSE06_gap_eV": 5.35}}, "run_times": ["a search with the learned potential PET-MAD, 3 runs (20 to 40 atoms): 70 to 201 s each on 16 vCPUs (AMD EPYC).", "PBEsol relaxation in VASP, 4 runs (40 atoms): 441 to 541 s each on 32 vCPUs (AMD EPYC).", "PBEsol forces on displaced atoms in VASP, 7 runs (40 atoms): 1,777 to 3,786 s each on 32 vCPUs (AMD EPYC).", "r²SCAN+rVV10 relaxation in VASP (40 atoms): 1,364 s on 32 vCPUs (Intel Xeon).", "PBEsol permittivity and Born charges by perturbation theory in VASP, 2 runs (40 atoms): 1,839 to 2,588 s each on 32 vCPUs (AMD EPYC, Intel Xeon).", "r²SCAN+rVV10 forces on displaced atoms in VASP, 7 runs (40 atoms): 662 to 2,217 s each on 32 vCPUs (AMD EPYC, Intel Xeon).", "LDA relaxation in VASP (40 atoms): 1,330 s on 32 vCPUs (AMD EPYC).", "LDA forces on displaced atoms in VASP, 5 runs (40 atoms): 222 to 2,156 s each on 32 vCPUs (AMD EPYC, Intel Xeon).", "r²SCAN+rVV10 relaxation under constant forces in VASP, 6 runs (40 atoms): 909 to 1,668 s each on 32 vCPUs (AMD EPYC, Intel Xeon).", "r²SCAN+rVV10 levels on a fine mesh in VASP (40 atoms): 986 s on 32 vCPUs (AMD EPYC).", "PBEsol relaxation under constant forces in VASP, 2 runs (40 atoms): 756 to 998 s each on 32 vCPUs (AMD EPYC).", "PBEsol levels on a fine mesh in VASP, 2 runs (40 atoms): 659 to 751 s each on 32 vCPUs (AMD EPYC).", "LDA permittivity and Born charges by perturbation theory in VASP (40 atoms): 1,346 s on 32 vCPUs (AMD EPYC).", "LDA relaxation under constant forces in VASP, 2 runs (40 atoms): 625 to 1,233 s each on 32 vCPUs (AMD EPYC).", "LDA levels on a fine mesh in VASP (40 atoms): 722 s on 32 vCPUs (AMD EPYC).", "HSE06 single point in VASP, 3 runs (20 to 40 atoms): 371 to 1,034 s each on 32 vCPUs (AMD EPYC).", "dielectric-dependent hybrid single point in VASP (40 atoms): 1,147 s on 32 vCPUs (AMD EPYC).", "PBEsol relaxation in VASP, 4 runs (20 atoms): 110 to 316 s each on 16 vCPUs (AMD EPYC).", "PBEsol forces on displaced atoms in VASP, 4 runs (20 atoms): 511 to 1,289 s each on 16 vCPUs (AMD EPYC, Intel Xeon).", "r²SCAN+rVV10 relaxation in VASP, 3 runs (20 atoms): 293 to 1,237 s each on 16 vCPUs (AMD EPYC).", "PBEsol permittivity and Born charges by perturbation theory in VASP, 2 runs (20 atoms): 721 to 1,308 s each on 16 vCPUs (AMD EPYC).", "r²SCAN+rVV10 forces on displaced atoms in VASP, 5 runs (20 atoms): 593 to 840 s each on 16 vCPUs (AMD EPYC, Intel Xeon).", "LDA relaxation in VASP, 2 runs (20 atoms): 265 to 856 s each on 16 vCPUs (AMD EPYC).", "LDA forces on displaced atoms in VASP, 4 runs (20 atoms): 135 to 689 s each on 16 vCPUs (AMD EPYC).", "PBEsol levels on a fine mesh in VASP, 2 runs (20 atoms): 176 to 223 s each on 16 vCPUs (AMD EPYC)."]}